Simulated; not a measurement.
{"formula": "La3MnAl3Sn2", "space_group": "P-62m", "property": "magnetic ground state among collinear orders", "method": {"name": "r²SCAN", "program": "dft", "known_error": "On metals of V to Ni other than oxides and halides in our tests, it told rightly whether a magnet has a net moment or is an antiferromagnet in 82 of 96, made strong magnets' net moments 14% too large on average, and gave moments to 13 of 22 that have no magnetic order. Its competing phases and elements may have used any of our builds. Put on one zero, their energies agreed within 0.13 meV per atom in nine of ten, but about one magnetic run in fifty ended in another state."}, "notes": ["The moments are spins alone, and a site's is that within a sphere whose radius is about 0.4 of its atom's shortest bond.", "The values with spin–orbit coupling rest on a further run, with no atom moved and the spins started along c. All the others leave it out.", "Plain r²SCAN's moments in the antiferromagnetic metals that we tested were about right where the measured ones are large, but 1 to 2 μB too high where those are about 2 μB or less. Plain r²SCAN also gives moments, small or large, to many metals that have no magnetic order."], "caution": "Some of these results are doubtful; see the notes after them.", "values": {"magnetic_order": "antiferromagnetic", "kind_of_order_is_decided_in_this_method": true, "net_moment_μB_per_formula_unit": 0.0, "site_moments_μB": {"Mn": [3.75, -3.75]}, "with_spin_orbit": {"sizes_of_spin_moments_μB": {"Mn": 3.74}}, "without_it_on_the_same_k_points": {"sizes_of_spin_moments_μB": {"Mn": 3.75}}, "list_of_orders": [{"order": "the ground state's order (spins opposed in all of the Mn–Mn pairs at 4.58 Å and none at 7.55 Å)", "energy_meV_per_magnetic_atom": -145}, {"order": "spins opposed in all of the Mn–Mn pairs at 4.58 Å and 2/3 at 7.55 Å", "energy_meV_per_magnetic_atom": -112}, {"order": "parallel spins", "energy_meV_per_magnetic_atom": 0}, {"order": "spins opposed in none of the Mn–Mn pairs at 4.58 Å and 2/3 at 7.55 Å", "energy_meV_per_magnetic_atom": 14.3}]}, "structure": {"cell": {"a": 7.556, "c": 4.569}, "sites": [["La", "3f", 0.3968, 0, 0], ["Mn", "1a", 0, 0, 0], ["Al", "3g", 0.7805, 0, 0.5], ["Sn", "2d", "1/3", "2/3", 0.5]], "relaxed_in": "r²SCAN", "starting_structure": "a guess, made by putting other elements into a known structure and scaling its cell"}, "ground_state": {"method": "r²SCAN", "program": "dft", "energy_above_hull_meV_per_atom": 61}, "notes_on_the_results": {"notes": ["By their coarse meshes of k-points, the list's energies can be several meV off.", "Spins are opposed in all of the Mn–Mn pairs at 4.57 Å. The spins form alternating (001) layers, 4.6 Å apart.", "This is the lowest state found from four collinear starts. The list's distances and energies, per Mn, are from rougher runs with fewer k-points, on the structure relaxed from parallel spins. With the two compared states relaxed and with the full k-points, this state lies 137 meV per Mn below parallel spins."]}}